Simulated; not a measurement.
{"formula": "Cu2Cr3SnS8", "space_group": "R-3m", "property": "altermagnetism and spin splitting", "method": {"name": "r²SCAN", "program": "dft", "known_error": "Its classing of a given order agreed with a second analysis for all 137 antiferromagnets in our tests, so it is as sure as the calculated order and structure."}, "notes": ["The values leave out spin–orbit coupling.", "The remaining notes are on the crystal's structure and ground state.", "Without a U, r²SCAN can turn an insulating sulfide or selenide with moments into a metal, as r²SCAN did GaV₄S₈ in our tests, though most such metals had no gap in HSE06 either.", "r²SCAN can give a metal moments that are too large, or that the real one lacks, and can choose the wrong order."], "values": {"is_altermagnet": false, "largest_spin_moment_within_a_sphere_μB": 2.73}, "structure": {"cell": {"a": 7.039, "c": 17.609}, "sites": [["Cu", "6c", 0, 0, 0.3709], ["Cr", "9d", 0.5, 0, 0.5], ["Sn", "3a", 0, 0, 0], ["S", "6c", 0, 0, 0.2415], ["S", "18h", 0.162, 0.838, 0.0904]], "relaxed_in": "r²SCAN", "starting_structure": "a guess, made by putting other elements into another crystal's structure, and relaxing or resizing it with learned potentials"}, "ground_state": {"method": "r²SCAN", "program": "dft", "energy_above_hull_meV_per_atom": 6, "magnetic_order": "antiferromagnetic"}, "notes_on_the_results": {"notes": ["In the calculated order, spins are parallel out to 6.10 Å, and opposed in all of the Cr–Cr pairs at 6.21 Å and in none at 7.04 Å. The real crystal's pattern can be another.", "It isn't an altermagnet, since a translation takes one spin's atoms to the other's, which makes the two spins' bands the same at every k-point. None of the orders that were searched is one.", "The remaining notes are on the crystal's structure and ground state.", "The ground state's Fermi level lies about 0.3 eV below a gap of about 0.7 eV, with 2 holes between them for every 28 atoms."]}}